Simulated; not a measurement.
{"material": "P4/nmm NdOCl(001) on P-3m1 CaMg₂Bi₂(0001)", "family": "junctions of semiconductors and insulators", "design": {"substrate": "CaMg2Bi2", "film": "NdOCl", "fit": 1}, "method": "One abrupt interface between two stoichiometric slabs in vacuum, at 0 K, with the film strained to the substrate. Indices are on the axes of each space group's standard setting. Each crystal was relaxed beforehand in r²SCAN+rVV10 in VASP. The learned potential PET-MAD ranked its faces and endings, and with D3 chose the arrangement, and but for magnetic metals and some other magnets set the film's thinning and inner displacements and each slab's far face, which DFT holds as they are. r²SCAN+rVV10 in our DFT code (PAW, 480 eV, dipole correction) relaxed up to 6 Å on each side of the interface, and the same atoms of each slab alone, for up to three pairs of endings. The values are those of the pair with the highest work of separation less the cost of its two cuts, which is the potential's less what the bare slabs gain in DFT. Band edges are those of the unstrained bulk crystals in HSE06, plus any spin–orbit shift, lined up by the atoms' potentials in each slab's middle, and followed to the interface along any field there. The spin–orbit shifts of CaMg₂Bi₂ are HSE06's own, on that build. They're how far the whole zone's edges move, against the mean potential, when the coupling is turned on. The spin–orbit shifts of NdOCl are from r²SCAN in VASP.", "check_against_measurements": {"summary": "The valence offsets were compared with published measurements on 103 pairs, whatever face was measured, and the conduction offsets on 40, many of them derived from measured gaps. They were 0.91 and 0.93 eV off (root mean square). Half of the valence offsets were within 0.38 eV, but 19 missed by over 1 eV, and the worst by 3.9 eV. Sorted afterwards, those with a face that is said to be made neutral by a partly filled plane, or with a warning of a field, did no better than predicting no change, and those with a gap of over 6 eV were about 1.2 eV off. The work and the dipole are unchecked. About a fifth of the library was added after this comparison: most of its magnets, ordered alloys and semimetals, every crystal of over 24 atoms, and those with Pr, Nd or a noble gas.", "properties": {"valence offset": {"bar": "missed, with a mean error in a change of 0.92 eV, against a bar of 0.35 and 1.76 for predicting no change", "least_change_taken_as_resolved": "0.95 eV"}, "conduction offset": {"bar": "missed, with a mean error in a change of 0.70 eV, against a bar of 0.35 and 1.42 for predicting no change", "least_change_taken_as_resolved": "0.95 eV"}}}, "warnings": ["The 4f electrons of Nd are held in the core, as for a trivalent atom, by pslibrary's PAW files with an added f projector that was set by agreement with VASP.", "In real NdOCl, 4f levels can lie inside this gap, which may then be narrower by half an eV or more, and neither code has them.", "Nothing tests how far the two crystals would react in time, or whether this interface could be grown. Other faces, endings or oxygen contents can give very different values."], "caution": "Some of these results are doubtful; see the notes after them.", "substrate": {"formula": "CaMg2Bi2", "space_group": "P-3m1", "lattice_lengths_A": [4.734, 4.734, 7.651], "face": "(0001)", "cells_in_the_ending": 1, "outer_planes_before_relaxing": "Mg, Bi at 1.0 Å, Ca at 2.8 Å", "on_the_relaxed_bare_face": "each element's outermost atom lies at a depth of 0.0 Å for Mg, 0.6 Å for Bi and 2.6 Å for Ca", "hse06_gap_eV": 0.5, "r2scan_rvv10_gap_without_spin_orbit_coupling_eV": 1.05, "spin_orbit_coupling_included": true, "bare_ionisation_energy_eV": 3.22, "bare_electron_affinity_eV": 2.72}, "film": {"formula": "NdOCl", "space_group": "P4/nmm", "lattice_lengths_A": [4.031, 4.031, 6.765], "face": "(001)", "cells_in_the_ending": 1, "outer_planes_before_relaxing": "Cl, Nd at 1.3 Å, O₂ at 2.5 Å", "on_the_relaxed_bare_face": "each element's outermost atom lies at a depth of 0.0 Å for Cl, 1.4 Å for Nd and 2.6 Å for O", "note": "The lattice lengths are the unstrained crystal's, and the bare levels the strained film's.", "hse06_gap_eV": 5.94, "r2scan_rvv10_gap_without_spin_orbit_coupling_eV": 5.06, "spin_orbit_coupling_included": true, "bare_ionisation_energy_eV": 8.01, "bare_electron_affinity_eV": 2.07}, "fit": "6 cells of NdOCl(001) on 5 of CaMg₂Bi₂(0001), with [010] along [1-100], in 97.0 Å² and 183 atoms; the film is strained by +1.7% and −2.1% in the plane and +0.4% along its normal", "values": {"valence_offset_eV": -5.32, "conduction_offset_eV": 0.12, "work_of_separation_J_per_m2": 0.4, "shortest_distance_across_A": 2.57, "interface_dipole_eV": -0.53, "alignment": "between types I and II, as the two conduction edges are nearly level"}, "standard_errors": {}, "definitions": {"valence_offset_eV": "The film's valence edge less the substrate's.", "conduction_offset_eV": "The film's conduction edge less the substrate's.", "work_of_separation_J_per_m2": "The energy to part the interface into two relaxed slabs, with the film still strained.", "shortest_distance_across_A": "The shortest distance between an atom of the substrate and one of the film.", "interface_dipole_eV": "How far joining raises the film's levels against the substrate's, from where a common vacuum level puts them."}, "search": ["the learned potential PET-MAD, with D3's dispersion, relaxed 32 placings, and has a work of separation of 0.48 J/m² for this one", "CaMg₂Bi₂ ends, before relaxing and in one cell of its face, in Mg, Bi at 1.0 Å, Ca at 2.8 Å", "NdOCl ends, before relaxing and in one cell of its face, in Cl, Nd at 1.3 Å, O₂ at 2.5 Å", "the potential has no spin, and was given La in place of Nd"], "other_endings": [], "bonding": "shortest distance across 2.57 Å (Cl–Mg, the film's atom first); contacts within 1.17 times their covalent radii and 0.7 Å of both atoms' shortest: Cl–Mg 4.1 per nm² at 2.57–2.68 Å", "structure": {"cell_A": [[0.0, 8.2, 0.0], [-11.835, -4.1, 0.0], [0.0, 0.0, 56.0]], "symbols": "Mg Bi Ca Bi Mg Mg Bi Ca Bi Mg Mg Bi Ca Bi Mg Mg Bi Ca Bi Mg Mg Bi Ca Bi Mg Mg Bi Ca Bi Mg Mg Bi Ca Bi Mg Mg Bi Ca Bi Mg Mg Bi Ca Bi Mg Mg Bi Ca Bi Mg Mg Bi Ca Bi Mg Mg Bi Ca Bi Mg Mg Bi Ca Bi Mg Mg Bi Ca Bi Mg Mg Bi Ca Bi Mg Cl Nd O O Nd Cl Cl Nd O O Nd Cl Cl Nd O O Nd Cl Cl Nd O O Nd Cl Cl Nd O O Nd Cl Cl Nd O O Nd Cl Cl Nd O O Nd Cl Cl Nd O O Nd Cl Cl Nd O O Nd Cl Cl Nd O O Nd Cl Cl Nd O O Nd Cl Cl Nd O O Nd Cl Cl Nd O O Nd Cl Cl Nd O O Nd Cl Cl Nd O O Nd Cl Cl Nd O O Nd Cl Cl Nd O O Nd Cl Cl Nd O O Nd Cl", "substrate_atoms": 75, "positions_from_the_learned_potential_A": [[-7.1, 1.37, 6.9], [-9.47, 2.74, 7.52], [-9.46, 0.0, 9.49], [-7.1, 1.37, 11.35], [-9.47, 2.73, 12.34], [-7.1, 1.37, 14.31], [-9.47, 2.73, 15.31], [-9.47, -0.0, 17.15], [-7.1, 1.37, 19.0], [-9.47, 2.73, 20.0], [-7.1, 1.37, 21.96], [-9.47, 2.73, 22.94], [-9.46, 0.0, 24.84], [-7.03, 1.36, 26.69], [-9.35, 2.76, 27.49], [-2.37, 1.37, 6.9], [-4.73, 2.74, 7.52], [-4.73, 0.0, 9.49], [-2.37, 1.37, 11.35], [-4.73, 2.73, 12.34], [-2.37, 1.37, 14.31], [-4.73, 2.73, 15.31], [-4.73, -0.0, 17.15], [-2.37, 1.37, 19.0], [-4.73, 2.73, 20.0], [-2.37, 1.37, 21.96], [-4.73, 2.74, 22.94], [-4.74, -0.0, 24.83], [-2.37, 1.35, 26.7], [-4.7, 2.76, 27.48], [-4.74, 5.47, 6.9], [-7.1, -1.36, 7.52], [-7.1, 4.1, 9.49], [-4.73, 5.47, 11.35], [-7.1, -1.37, 12.34], [-4.73, 5.47, 14.31], [-7.1, -1.37, 15.31], [-7.1, 4.1, 17.15], [-4.73, 5.47, 19.0], [-7.1, -1.37, 20.0], [-4.73, 5.47, 21.96], [-7.1, -1.37, 22.94], [-7.11, 4.1, 24.84], [-4.81, 5.49, 26.73], [-7.23, -1.34, 27.48], [-9.47, -2.73, 6.9], [-11.83, -1.36, 7.52], [-11.83, 4.1, 9.49], [-9.47, -2.73, 11.35], [-11.84, -1.37, 12.34], [-9.47, -2.73, 14.31], [-11.84, -1.37, 15.31], [0.0, 0.0, 17.15], [-9.47, -2.73, 19.0], [-11.84, -1.37, 20.0], [-9.47, -2.73, 21.96], [-0.0, 2.74, 22.94], [-11.83, 4.09, 24.83], [-9.55, -2.74, 26.69], [-0.05, 2.76, 27.48], [-0.0, 5.47, 6.9], [-2.37, 6.84, 7.52], [-2.36, 4.1, 9.49], [-11.84, 1.37, 11.35], [-2.37, 6.83, 12.34], [-11.84, 1.37, 14.31], [-2.37, 6.83, 15.31], [-2.37, 4.1, 17.15], [-11.84, 1.37, 19.0], [-2.37, 6.83, 20.0], [-11.84, 1.37, 21.96], [-2.37, 6.83, 22.94], [-2.37, 4.1, 24.86], [-11.76, 1.39, 26.72], [-2.37, 6.82, 27.38], [-2.38, 5.18, 49.1], [-0.41, 7.22, 47.66], [-0.4, 5.18, 46.42], [-2.38, 7.22, 46.4], [-2.38, 5.18, 45.16], [-0.41, 7.22, 43.77], [-2.38, 5.17, 42.03], [-0.41, 7.22, 40.7], [-0.41, 5.17, 39.52], [-2.38, 7.22, 39.49], [-2.38, 5.17, 38.31], [-0.41, 7.22, 36.97], [-2.38, 5.17, 35.24], [-0.4, 7.23, 33.91], [-0.4, 5.18, 32.64], [-2.38, 7.23, 32.66], [-2.38, 5.2, 31.45], [-0.49, 7.27, 30.02], [-2.38, 1.08, 49.1], [-0.41, 3.12, 47.66], [-0.4, 1.08, 46.42], [-2.38, 3.12, 46.4], [-2.38, 1.08, 45.16], [-0.41, 3.12, 43.77], [-2.38, 1.07, 42.03], [-0.41, 3.12, 40.7], [-0.41, 1.07, 39.52], [-2.38, 3.12, 39.49], [-2.38, 1.07, 38.31], [-0.41, 3.12, 36.97], [-2.38, 1.07, 35.24], [-0.4, 3.12, 33.89], [-0.4, 1.08, 32.64], [-2.38, 3.13, 32.61], [-2.38, 1.06, 31.4], [-0.39, 3.1, 29.98], [-6.33, 5.18, 49.1], [-4.35, -0.98, 47.66], [-4.35, 5.18, 46.42], [-6.32, -0.97, 46.4], [-6.32, 5.18, 45.16], [-4.35, -0.98, 43.77], [-6.33, 5.17, 42.03], [-4.35, -0.98, 40.7], [-4.35, 5.17, 39.52], [-6.33, -0.98, 39.49], [-6.33, 5.17, 38.31], [-4.35, -0.98, 36.97], [-6.33, 5.17, 35.24], [-4.36, -0.96, 33.91], [-4.36, 5.17, 32.65], [-6.32, -0.98, 32.61], [-6.3, 5.19, 31.38], [-4.28, -0.93, 30.02], [-6.33, 1.08, 49.1], [-4.35, 3.12, 47.66], [-4.35, 1.08, 46.42], [-6.32, 3.12, 46.4], [-6.32, 1.08, 45.16], [-4.35, 3.12, 43.77], [-6.33, 1.07, 42.03], [-4.35, 3.12, 40.7], [-4.35, 1.07, 39.52], [-6.33, 3.12, 39.49], [-6.33, 1.07, 38.31], [-4.35, 3.12, 36.97], [-6.33, 1.07, 35.24], [-4.36, 3.12, 33.89], [-4.36, 1.08, 32.65], [-6.33, 3.13, 32.57], [-6.32, 1.06, 31.38], [-4.38, 3.1, 29.98], [-10.27, -3.02, 49.1], [-8.3, -0.98, 47.66], [-8.29, 5.18, 46.42], [-10.27, -0.97, 46.4], [-10.27, -3.02, 45.16], [-8.3, -0.98, 43.77], [-10.27, -3.03, 42.03], [-8.3, -0.98, 40.7], [-8.3, 5.17, 39.52], [-10.27, -0.98, 39.49], [-10.27, -3.03, 38.31], [-8.3, -0.98, 36.97], [-10.27, -3.03, 35.24], [-8.3, -0.98, 33.87], [-8.29, 5.17, 32.61], [-10.26, -0.98, 32.57], [-10.28, -3.04, 31.37], [-8.16, -1.0, 29.93], [-10.27, 1.08, 49.1], [-8.3, 3.12, 47.66], [-8.29, 1.08, 46.42], [-10.27, 3.12, 46.4], [-10.27, 1.08, 45.16], [-8.3, 3.12, 43.77], [-10.27, 1.07, 42.03], [-8.3, 3.12, 40.7], [-8.3, 1.07, 39.52], [-10.27, 3.12, 39.49], [-10.27, 1.07, 38.31], [-8.3, 3.12, 36.97], [-10.27, 1.07, 35.24], [-8.29, 3.13, 33.87], [-8.3, 1.07, 32.61], [-10.27, 3.12, 32.6], [-10.29, 1.09, 31.38], [-8.44, 3.09, 29.93]], "relaxed_positions_A": [[-7.1, 1.37, 6.9], [-9.47, 2.74, 7.52], [-9.46, 0.0, 9.49], [-7.1, 1.37, 11.35], [-9.47, 2.73, 12.34], [-7.1, 1.37, 14.31], [-9.47, 2.73, 15.31], [-9.47, 0.0, 17.15], [-7.1, 1.37, 19.0], [-9.47, 2.73, 20.0], [-7.1, 1.37, 21.96], [-9.47, 2.73, 22.96], [-9.46, -0.01, 24.81], [-7.03, 1.36, 26.74], [-9.36, 2.76, 27.5], [-2.37, 1.37, 6.9], [-4.73, 2.74, 7.52], [-4.73, 0.0, 9.49], [-2.37, 1.37, 11.35], [-4.73, 2.73, 12.34], [-2.37, 1.37, 14.31], [-4.73, 2.73, 15.31], [-4.73, 0.0, 17.15], [-2.37, 1.37, 19.0], [-4.73, 2.73, 20.0], [-2.37, 1.37, 21.96], [-4.73, 2.73, 22.96], [-4.74, 0.01, 24.81], [-2.37, 1.36, 26.78], [-4.7, 2.76, 27.5], [-4.74, 5.47, 6.9], [-7.1, -1.36, 7.52], [-7.1, 4.1, 9.49], [-4.73, 5.47, 11.35], [-7.1, -1.37, 12.34], [-4.73, 5.47, 14.31], [-7.1, -1.37, 15.31], [-7.1, 4.1, 17.15], [-4.73, 5.47, 19.0], [-7.1, -1.37, 20.0], [-4.73, 5.47, 21.96], [-7.1, -1.37, 22.96], [-7.11, 4.09, 24.81], [-4.81, 5.48, 26.76], [-7.21, -1.34, 27.5], [-9.47, -2.73, 6.9], [-11.83, -1.36, 7.52], [-11.83, 4.1, 9.49], [-9.47, -2.73, 11.35], [-11.84, -1.37, 12.34], [-9.47, -2.73, 14.31], [-11.84, -1.37, 15.31], [0.0, 0.0, 17.15], [-9.47, -2.73, 19.0], [-11.84, -1.37, 20.0], [-9.47, -2.73, 21.96], [-0.0, 2.73, 22.96], [-11.83, 4.11, 24.81], [-9.54, -2.74, 26.74], [-0.04, 2.76, 27.5], [-0.0, 5.47, 6.9], [-2.37, 6.84, 7.52], [-2.36, 4.1, 9.49], [-11.84, 1.37, 11.35], [-2.37, 6.83, 12.34], [-11.84, 1.37, 14.31], [-2.37, 6.83, 15.31], [-2.37, 4.1, 17.15], [-11.84, 1.37, 19.0], [-2.37, 6.83, 20.0], [-11.84, 1.37, 21.96], [-2.37, 6.82, 22.98], [-2.37, 4.07, 24.82], [-11.76, 1.38, 26.76], [-2.37, 6.82, 27.34], [-2.38, 5.2, 48.95], [-0.4, 7.24, 47.51], [-0.4, 5.2, 46.27], [-2.37, 7.25, 46.25], [-2.38, 5.2, 45.02], [-0.41, 7.24, 43.62], [-2.38, 5.19, 41.89], [-0.41, 7.25, 40.55], [-0.41, 5.2, 39.38], [-2.38, 7.25, 39.34], [-2.38, 5.2, 38.17], [-0.41, 7.24, 36.83], [-2.38, 5.19, 35.09], [-0.4, 7.25, 33.78], [-0.4, 5.19, 32.59], [-2.38, 7.24, 32.6], [-2.38, 5.23, 31.41], [-0.47, 7.31, 30.07], [-2.38, 1.1, 48.95], [-0.4, 3.14, 47.51], [-0.4, 1.1, 46.27], [-2.37, 3.15, 46.25], [-2.38, 1.1, 45.02], [-0.41, 3.14, 43.62], [-2.38, 1.1, 41.89], [-0.41, 3.15, 40.55], [-0.41, 1.1, 39.38], [-2.38, 3.15, 39.34], [-2.38, 1.1, 38.17], [-0.41, 3.14, 36.83], [-2.38, 1.1, 35.09], [-0.41, 3.14, 33.76], [-0.4, 1.1, 32.6], [-2.38, 3.15, 32.53], [-2.38, 1.07, 31.37], [-0.37, 3.1, 30.02], [-6.32, 5.2, 48.95], [-4.35, -0.95, 47.51], [-4.35, 5.2, 46.27], [-6.32, -0.95, 46.25], [-6.32, 5.2, 45.02], [-4.35, -0.95, 43.62], [-6.32, 5.19, 41.89], [-4.35, -0.95, 40.55], [-4.35, 5.2, 39.38], [-6.32, -0.95, 39.34], [-6.32, 5.2, 38.17], [-4.35, -0.95, 36.83], [-6.32, 5.19, 35.09], [-4.36, -0.95, 33.78], [-4.35, 5.2, 32.59], [-6.32, -0.96, 32.57], [-6.31, 5.21, 31.39], [-4.29, -0.89, 30.08], [-6.32, 1.1, 48.95], [-4.35, 3.14, 47.51], [-4.35, 1.1, 46.27], [-6.32, 3.15, 46.25], [-6.32, 1.1, 45.02], [-4.35, 3.14, 43.62], [-6.32, 1.1, 41.89], [-4.35, 3.15, 40.55], [-4.35, 1.1, 39.38], [-6.32, 3.15, 39.34], [-6.32, 1.1, 38.17], [-4.35, 3.14, 36.83], [-6.32, 1.1, 35.09], [-4.35, 3.14, 33.76], [-4.35, 1.1, 32.6], [-6.33, 3.15, 32.52], [-6.31, 1.08, 31.37], [-4.39, 3.1, 30.02], [-10.27, -3.0, 48.95], [-8.29, -0.95, 47.51], [-8.29, 5.2, 46.27], [-10.26, -0.95, 46.25], [-10.27, -3.0, 45.02], [-8.3, -0.95, 43.62], [-10.27, -3.0, 41.89], [-8.3, -0.95, 40.55], [-8.3, 5.2, 39.38], [-10.27, -0.95, 39.34], [-10.27, -3.0, 38.17], [-8.3, -0.95, 36.83], [-10.27, -3.0, 35.09], [-8.3, -0.96, 33.75], [-8.3, 5.19, 32.57], [-10.26, -0.95, 32.52], [-10.28, -3.02, 31.37], [-8.15, -0.98, 29.99], [-10.27, 1.1, 48.95], [-8.29, 3.14, 47.51], [-8.29, 1.1, 46.27], [-10.26, 3.15, 46.25], [-10.27, 1.1, 45.02], [-8.3, 3.14, 43.62], [-10.27, 1.1, 41.89], [-8.3, 3.15, 40.55], [-8.3, 1.1, 39.38], [-10.27, 3.15, 39.34], [-10.27, 1.1, 38.17], [-8.3, 3.14, 36.83], [-10.27, 1.1, 35.09], [-8.29, 3.14, 33.75], [-8.3, 1.09, 32.57], [-10.27, 3.14, 32.57], [-10.28, 1.11, 31.38], [-8.44, 3.12, 29.99]], "largest_force_eV_per_A": 0.071}, "notes_on_the_results": {"warnings": ["The comparison with measurements had no search of the whole zone, and took every spin–orbit shift from r²SCAN, so it doesn't test how the edges of CaMg₂Bi₂ are found here."]}, "run_times": ["structure search with the learned potential PET-MAD and D3 (183 atoms): 148 s on 16 vCPUs (Intel Xeon).", "r²SCAN+rVV10 potentials and edges of a bulk crystal in our DFT code, 2 runs (5 to 6 atoms): 5 s each on 16 vCPUs (AMD EPYC).", "HSE06 band edges of a bulk crystal in our DFT code (5 atoms): 15 s on 16 vCPUs (AMD EPYC).", "HSE06 band edges of a bulk crystal in our DFT code (6 atoms): 30 s on 16 vCPUs (Intel Xeon).", "r²SCAN+rVV10 relaxation of a slab in our DFT code, 3 runs (75 to 183 atoms): 35 to 1,430 s each on 16 vCPUs (AMD EPYC, Intel Xeon).", "r²SCAN+rVV10 single point of a slab in our DFT code, 3 runs (75 to 183 atoms): 46 to 572 s each on 16 vCPUs (AMD EPYC, Intel Xeon).", "HSE06 band edges of CaMg₂Bi₂, at listed points and over the zone, in our DFT code (5 atoms): 13 s on 16 vCPUs (AMD EPYC).", "HSE06 band edges of CaMg₂Bi₂ over the zone, without and with spin–orbit coupling, each started from r²SCAN, in our DFT code (5 atoms): 109 s on 16 vCPUs (Intel Xeon).", "HSE06 band edges of NdOCl, at listed points and over the zone, in our DFT code (6 atoms): 11 s on 16 vCPUs (Intel Xeon)."]}